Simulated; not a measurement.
{"formula": "CmCu2P2", "space_group": "P-3m1", "property": "plasma frequency and Fermi velocity", "method": {"name": "r²SCAN", "program": "The DFT code and BoltzTraP2 26.3.1", "known_error": "In our tests on 28 metals, its plasma frequencies missed the measured ones by 13% in the median and were mostly too high, most of all in the magnets Fe and FeSn, at 1.7 and 2.6 times the measured."}, "notes": ["BoltzTraP2 interpolated the bands from 294 irreducible k-points. The sums over the Fermi surface are at 300 K, without spin–orbit coupling. The plasma frequency is Drude's, unscreened. All electrons are taken to have one mean free path λ, which isn't calculated. Correlations that make electrons heavier are left out.", "In reality an actinide's 5f bands are much changed by spin–orbit coupling and by correlation, which are left out, so these figures are only a rough guide wherever those bands reach the Fermi level.", "These are the figures of the magnetic order that is given, and can change much with that order.", "The remaining notes are on the crystal's structure and ground state.", "Nearly all the compounds of Cm from which the hull is built are copies of like elements' compounds, so a missing competing phase is likelier than usual.", "r²SCAN can choose the wrong magnetic order in a metal."], "structure": {"cell": {"a": 3.912, "c": 6.48}, "sites": [["Cm", "1a", 0, 0, 0], ["Cu", "2d", "1/3", "2/3", 0.369], ["P", "2d", "1/3", "2/3", 0.7321]], "relaxed_in": "r²SCAN", "starting_structure": "a guess, made by putting other elements into another crystal's structure, with its cell estimated from like compounds, by learned potentials and a fit to DFT's volumes"}, "values": {"plasma_frequency_eV": 4.59, "rms_fermi_velocity_1e5_m_per_s": 5.4, "resistivity_times_mean_free_path_1e-16_ohm_m2": 13.7, "lowest_plasma_frequency_eV": 4.57, "highest_plasma_frequency_eV": 4.6, "resistivity_times_mean_free_path_along_best_axis_1e-16_ohm_m2": 13.6, "resistivity_times_mean_free_path_along_worst_axis_1e-16_ohm_m2": 14.0, "spin_polarisation_of_current_percent": 54}, "ground_state": {"method": "r²SCAN", "program": "dft", "energy_above_hull_meV_per_atom": 0, "magnetic_order": "ferromagnetic"}, "notes_on_the_results": {"notes": ["The plasma frequency is 4.60 eV in the ab plane and 4.57 along c, with a root mean square of 4.59.", "The resistivity times λ is 13.6 × 10⁻¹⁶ Ω m² in the ab plane and 14.0 along c, with a harmonic mean of 13.7.", "The mean plasma frequency is 4.03 eV for the majority spin and 2.21 eV for the minority spin, which add in squares. In these sums the two spins have 0.23 and 0.24 states per eV and atom, with root-mean-square velocities of 6.77 and 3.64 × 10⁵ m/s. With one relaxation time, the current's spin polarisation is 54%, in favour of the majority spin."]}, "run_times": {"this_property": ["r²SCAN single point with band energies, 3 runs (5 atoms, 1,536 k-points, spin-polarised): from 25 s (bands at 294 k-points) to 34 s (bands at 320 k-points) on 16 vCPUs (Intel Xeon), summing to 92 s.", "BoltzTraP2, band interpolation and Boltzmann transport, 2 runs (5 atoms): 11 s (9 bands, 294 irreducible k-points) and 14 s (8 bands, 101 irreducible k-points) on 4 vCPUs (AMD EPYC).", "Together these used 26 vCPU-minutes."]}}